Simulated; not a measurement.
{"formula": "CaTa6C3S6", "space_group": "C2/m", "property": "plasma frequency and Fermi velocity", "method": {"name": "r²SCAN", "program": "The DFT code and BoltzTraP2 26.3.1", "known_error": "In our tests on 28 metals, its plasma frequencies missed the measured ones by 13% in the median and were mostly too high, most of all in the magnets Fe and FeSn, at 1.7 and 2.6 times the measured."}, "notes": ["BoltzTraP2 interpolated the bands from 617 irreducible k-points. The sums over the Fermi surface are at 300 K, without spin–orbit coupling. The plasma frequency is Drude's, unscreened. All electrons are taken to have one mean free path λ, which isn't calculated. Correlations that make electrons heavier are left out."], "structure": {"cell": {"a": 5.753, "b": 9.983, "c": 9.734, "beta": 101.36}, "sites": [["Ca", "2a", 0, 0, 0], ["Ta", "4i", 0.1269, 0, 0.382], ["Ta", "8j", 0.1269, 0.3334, 0.3814], ["C", "2d", 0, 0.5, 0.5], ["C", "4h", 0, 0.1671, 0.5], ["S", "4i", 0.2667, 0, 0.7894], ["S", "8j", 0.2382, 0.1683, 0.2109]], "relaxed_in": "r²SCAN", "starting_structure": "a guess, made by putting other elements into another crystal's structure, and relaxing or resizing it with learned potentials"}, "values": {"plasma_frequency_eV": 3.93, "rms_fermi_velocity_1e5_m_per_s": 6.65, "resistivity_times_mean_free_path_1e-16_ohm_m2": 22.2, "lowest_plasma_frequency_eV": 0.5, "highest_plasma_frequency_eV": 4.81, "resistivity_times_mean_free_path_along_best_axis_1e-16_ohm_m2": 14.9, "resistivity_times_mean_free_path_along_worst_axis_1e-16_ohm_m2": 833}, "ground_state": {"method": "r²SCAN", "program": "dft", "energy_above_hull_meV_per_atom": 0, "magnetic_order": "none"}, "notes_on_the_results": {"notes": ["The plasma frequency is 4.81 eV along b, 4.79 along a and 0.50 normal to the ab plane, with a root mean square of 3.93. On their own k-mesh, these sums have 0.23 states per eV and atom at the Fermi level.", "The resistivity times λ is 14.9 × 10⁻¹⁶ Ω m² along b, 15.0 along a and 833 normal to the ab plane, with a harmonic mean of 22.2."]}, "run_times": {"this_property": ["r²SCAN single point with band energies, 5 runs (16 atoms, 196 k-points): from 17 s (bands at 93 k-points) to 31 s (bands at 320 k-points) on 16 vCPUs (AMD EPYC), summing to 2.1 min.", "BoltzTraP2, band interpolation and Boltzmann transport, 3 runs (16 atoms, 7 bands): from 4 s (617 irreducible k-points) to 6 s (93 irreducible k-points) on 4 vCPUs (AMD EPYC), summing to 15 s.", "Together these used 34 vCPU-minutes."]}}